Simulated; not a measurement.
{"series": "Adsorption of AlMe3 on hydroxylated (0001) faces of semiconductors, beyond DFT", "what_changes": "the compound", "about": "These values are gathered from the members' own records, and the series may have further members that aren't given here. A pair of members is compared in the methods that have both. The methods disagree on it if two put it in opposite orders, each by more than any stated margin, and it's otherwise too close to tell if one is within that margin. Signs are counted likewise. A percentage is null where the mean size is within the margin. Agreement between methods doesn't show that they're right.", "quantities": [{"quantity": "adsorption energy, in eV", "methods_and_checks": ["Plane-wave PAW DFT, with one adsorbate in a periodic slab's cell. A learned potential proposed the poses, r²SCAN+rVV10 relaxed the best, and the other functionals took its lowest structure, which they relaxed again on metals and left as it was elsewhere, so another form may be lower in them. Each value is for the lowest structure found in which the adsorbate stays whole, counted from the clean slab and the free adsorbate, and is negative for binding. A member that reacted in every start, or in effect in its lowest structure, is missing. Reactions weren't searched for and no barrier was calculated, so a member with no remark on a lower product may be only metastable too. Members can also differ in their cell, as each one's coverage shows, and unlike surfaces in their slab's thickness and in how fully they're ended. The methods beyond DFT are single points on r²SCAN+rVV10's structures. The RPA takes the whole slab and PBEsol's orbitals, and rSE adds renormalised single excitations. A CCSD(T)-corrected value is RPA+rSE's on the slab, or failing that r²SCAN+rVV10's, plus CCSD(T)'s difference from it on a capped cluster."], "members": [{"member": "4H-SiC(0001), with one OH on each top Si atom", "note": "1.0 per nm²; Al bonded to the surface's O at 2.06 Å; counted from the monomer, though its vapour can be largely dimers; in r²SCAN+rVV10 its class is unchecked against measurements; in CCSD(T) its class is unchecked against measurements", "CCSD(T)-corrected": -0.7, "RPA+rSE": -0.73, "RPA": -0.56, "r²SCAN+rVV10": -0.83, "rev-vdW-DF2": -0.64, "RPBE-D3": -0.57, "HSE06-D3": -0.82, "ωB97M-V": -0.82}, {"member": "GaN(0001), with OH on three in four of the top Ga atoms and H₂O on the rest", "note": "1.0 per nm²; Al bonded to the surface's O at 1.91 Å; counted from a metastable form of the clean slab; counted from the monomer, though its vapour can be largely dimers; the search also met a lower product of a reaction, at -1.40 eV in r²SCAN+rVV10; that product may have a partly filled band, so its energy may depend more than usual on the coverage; in r²SCAN+rVV10 its class is unchecked against measurements; its own record has a doubt; in RPA+rSE its class is unchecked against measurements", "RPA+rSE": -1.19, "RPA": -1.04, "r²SCAN+rVV10": -1.35, "rev-vdW-DF2": -1.08, "RPBE-D3": -0.96, "HSE06-D3": -1.37, "ωB97M-V": -1.27}, {"member": "hydroxylated wurtzite ZnO(0001), with 5.6 bridging OH per nm²", "note": "0.9 per nm²; Al bonded to the surface's O at 1.86 Å, with 2 Al–C bonds much stretched, with 5 Zn–O bonds of the slab opened; counted from the monomer, though its vapour can be largely dimers; the search also met a lower product of a reaction, at -3.37 eV in r²SCAN+rVV10; in r²SCAN+rVV10 its class is unchecked against measurements; its own record has a doubt; in RPA+rSE its class is unchecked against measurements", "RPA+rSE": -1.95, "RPA": -1.72, "r²SCAN+rVV10": -2.31, "rev-vdW-DF2": -1.93, "RPBE-D3": -2.37, "HSE06-D3": -2.34, "ωB97M-V": -2.26}], "agreement": {"margin": 0.05, "all methods": {"on_each_member's_sign": {"agree": 3, "disagree": 0}, "on_each_pair's_order": {"agree": 3, "disagree": 0}}, "RPA against RPA+rSE": {"on_each_member's_sign": {"agree": 3, "disagree": 0}, "on_each_pair's_order": {"agree": 3, "disagree": 0}, "mean_difference": 0.183, "mean_absolute_difference_as_percent_of_the_mean_size": 14.2, "mean_absolute_difference_in_changes_between_members_as_percent_of_their_mean_size": 6.6}, "r²SCAN+rVV10 against RPA+rSE": {"on_each_member's_sign": {"agree": 3, "disagree": 0}, "on_each_pair's_order": {"agree": 3, "disagree": 0}, "mean_difference": -0.207, "mean_absolute_difference_as_percent_of_the_mean_size": 16.0, "mean_absolute_difference_in_changes_between_members_as_percent_of_their_mean_size": 21.3}, "rev-vdW-DF2 against RPA+rSE": {"on_each_member's_sign": {"agree": 3, "disagree": 0}, "on_each_pair's_order": {"agree": 3, "disagree": 0}, "mean_difference": 0.0733, "mean_absolute_difference_as_percent_of_the_mean_size": 5.7, "mean_absolute_difference_in_changes_between_members_as_percent_of_their_mean_size": 7.4}, "RPBE-D3 against RPA+rSE": {"on_each_member's_sign": {"agree": 3, "disagree": 0}, "on_each_pair's_order": {"agree": 3, "disagree": 0}, "mean_difference": -0.01, "mean_absolute_difference_as_percent_of_the_mean_size": 20.9, "mean_absolute_difference_in_changes_between_members_as_percent_of_their_mean_size": 53.3}, "HSE06-D3 against RPA+rSE": {"on_each_member's_sign": {"agree": 3, "disagree": 0}, "on_each_pair's_order": {"agree": 3, "disagree": 0}, "mean_difference": -0.22, "mean_absolute_difference_as_percent_of_the_mean_size": 17.1, "mean_absolute_difference_in_changes_between_members_as_percent_of_their_mean_size": 24.6}, "ωB97M-V against RPA+rSE": {"on_each_member's_sign": {"agree": 3, "disagree": 0}, "on_each_pair's_order": {"agree": 3, "disagree": 0}, "mean_difference": -0.16, "mean_absolute_difference_as_percent_of_the_mean_size": 12.4, "mean_absolute_difference_in_changes_between_members_as_percent_of_their_mean_size": 18.9}}}]}